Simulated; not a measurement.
{"material": "Pm-3m LaPd₃(111) on Fm-3m BaTe(100)", "family": "metals on semiconductors and insulators", "design": {"substrate": "BaTe", "film": "LaPd3", "fit": 1}, "method": "One abrupt interface between two stoichiometric slabs in vacuum, at 0 K, with the film strained to the substrate. Indices are on the axes of each space group's standard setting. Each crystal was relaxed beforehand in r²SCAN+rVV10 in VASP. The learned potential PET-MAD ranked its faces and endings, and with D3 chose the arrangement, and but for magnetic metals and some other magnets set the film's thinning and inner displacements and each slab's far face, which DFT holds as they are. r²SCAN+rVV10 in our DFT code (PAW, 480 eV, dipole correction) relaxed up to 6 Å on each side of the interface, and the same atoms of each slab alone, for up to three pairs of endings. The values are those of the pair with the highest work of separation less the cost of its two cuts, which is the potential's less what the bare slabs gain in DFT. Band edges are those of the unstrained bulk crystals in HSE06, plus any spin–orbit shift from r²SCAN in VASP, lined up by the atoms' potentials in each slab's middle, and followed to the interface along any field there.", "check_against_measurements": {"summary": "The barriers were compared with published measurements on 249 pairs, whatever face was measured and with a pair's two barriers related by its measured gap, and were 0.45 eV off for electrons and 0.53 for holes (root mean square), with the largest misses on wide gaps. Their differences between two substrates under one metal beat predicting none, though for electrons only narrowly without the gaps of over 5 eV, but those between two metals on one substrate didn't: they were 0.44 eV off against 0.38, though 70% of those measured at 0.2 eV or more had the right sign. The works were compared with those of 62 pairs, mostly from liquid drops on ceramics or glass and then raised by 28% (the median by which the solid metals' calculated surface energies exceed their liquids' measured surface tensions), and were 0.76 J/m² too high on average, most of all on nitrides, SiC and diamond, and their differences were worse than predicting none (1.04 against 0.54 J/m²). The dipole is unchecked. Where two metals' barriers were calculated to differ by 0.65 eV or more, the measured difference was typically a third of that, so a ranking of metals is the calculation's, and may not hold in real contacts. The 25 electron barriers that were calculated at 0.6 eV or less, with 1.5 eV or more for holes, were 0.5 eV too low on average. About a fifth of the library was added after this comparison: most of its magnets, ordered alloys and semimetals, every crystal of over 24 atoms, and those with Pr, Nd or a noble gas. Eleven electron barriers with those metals, seven of them Cr's, were then 0.77 eV off, or 0.43 without Cr on BN, which was 2.2 eV too low. Three more were stopped unfinished.", "properties": {"electron barrier": {"bar": "missed, with an error in a change of substrate of 0.63 eV, against a bar of 0.40 and 1.31 for predicting no change", "least_change_taken_as_resolved": "0.65 eV"}, "hole barrier": {"bar": "missed, with an error in a change of substrate of 0.80 eV, against a bar of 0.40 and 1.71 for predicting no change", "least_change_taken_as_resolved": "0.8 eV"}}, "failed": {"a barrier's change between two metals on one substrate": "an error of 0.44 eV, against a bar of 0.40 and 0.38 for predicting no change", "work of separation": "an error in a change of 1.04 J/m², against a bar of 0.45 and 0.54 for predicting no change"}}, "known_limit": "Against measurements of liquid metals on crystals with a gap, this method's works of separation did worse than predicting no change. They are those of ideal, clean faces, and can be many times the measured ones, above all on diamond, SiC and nitrides. Our DFT code often warns that a k-mesh, which is shifted off Γ, lacks the crystal's symmetry. For 107 bulk crystals with that warning, the HSE06 gaps were within 0.1 eV of VASP's. Its effect on the slabs is untested.", "warnings": ["Nothing tests how far the two crystals would react in time, or whether this interface could be grown. Other faces, endings or oxygen contents can give very different values."], "substrate": {"formula": "BaTe", "space_group": "Fm-3m", "lattice_lengths_A": [7.02, 7.02, 7.02], "face": "(100)", "cells_in_the_ending": 1, "outer_planes_before_relaxing": "BaTe, BaTe at 3.5 Å", "on_the_relaxed_bare_face": "each element's outermost atom lies at a depth of 0.0 Å for Te and 0.1 Å for Ba", "hse06_gap_eV": 2.04, "r2scan_rvv10_gap_without_spin_orbit_coupling_eV": 1.92, "spin_orbit_coupling_included": true, "bare_ionisation_energy_eV": 4.57, "bare_electron_affinity_eV": 2.53}, "film": {"formula": "LaPd3", "space_group": "Pm-3m", "lattice_lengths_A": [4.184, 4.184, 4.184], "face": "(111)", "cells_in_the_ending": 1, "outer_planes_before_relaxing": "LaPd₃, LaPd₃ at 2.4 Å", "on_the_relaxed_bare_face": "each element's outermost atom lies at a depth of 0.0 Å for La and 0.3 Å for Pd", "note": "The lattice lengths are the unstrained crystal's, and the bare levels the strained film's.", "bare_work_function_eV": 3.63}, "fit": "5 cells of LaPd₃(111) on 6 of BaTe(100), with [1-21] along [011], in 147.9 Å² and 172 atoms; the film is strained by +0.7% and −3.1% in the plane and +1.3% along its normal", "values": {"electron_barrier_eV": 0.57, "hole_barrier_eV": 1.47, "work_of_separation_J_per_m2": 1.01, "shortest_distance_across_A": 2.77, "interface_dipole_eV": 0.53}, "standard_errors": {}, "definitions": {"electron_barrier_eV": "The substrate's conduction edge less the Fermi level.", "hole_barrier_eV": "The Fermi level less the substrate's valence edge.", "work_of_separation_J_per_m2": "The energy to part the interface into two relaxed slabs, with the film still strained.", "shortest_distance_across_A": "The shortest distance between an atom of the substrate and one of the film.", "interface_dipole_eV": "How far joining raises the film's levels against the substrate's, from where a common vacuum level puts them."}, "search": ["the learned potential PET-MAD, with D3's dispersion, relaxed 32 placings, and has a work of separation of 1.11 J/m² for this one", "BaTe ends, before relaxing and in one cell of its face, in BaTe, BaTe at 3.5 Å", "LaPd₃ ends, before relaxing and in one cell of its face, in LaPd₃, LaPd₃ at 2.4 Å"], "other_endings": [], "bonding": "shortest distance across 2.77 Å (Pd–Te, the film's atom first); contacts within 1.17 times their covalent radii and 0.7 Å of both atoms' shortest: Pd–Te 2.0 per nm² at 2.77–3.20 Å, Pd–Ba 7.4 per nm² at 3.13–3.87 Å, La–Te 2.7 per nm² at 3.21–3.31 Å, La–Ba 1.4 per nm² at 3.89–3.96 Å", "structure": {"cell_A": [[-9.928, 0.0, 0.0], [-4.964, -14.893, 0.0], [0.0, 0.0, 44.8]], "symbols": "Ba Te Ba Te Ba Te Ba Te Ba Te Ba Te Ba Te Ba Te Ba Te Ba Te Ba Te Ba Te Ba Te Ba Te Ba Te Ba Te Ba Te Ba Te Ba Te Ba Te Ba Te Ba Te Ba Te Ba Te Ba Te Ba Te Ba Te Ba Te Ba Te Ba Te Ba Te Ba Te Ba Te Ba Te Ba Te Ba Te La Pd Pd Pd La Pd Pd Pd La Pd Pd Pd La Pd Pd Pd La Pd Pd Pd La Pd Pd Pd La Pd Pd Pd La Pd Pd Pd La Pd Pd Pd La Pd Pd Pd La Pd Pd Pd La Pd Pd Pd La Pd Pd Pd La Pd Pd Pd La Pd Pd Pd La Pd Pd Pd La Pd Pd Pd La Pd Pd Pd La Pd Pd Pd La Pd Pd Pd La Pd Pd Pd La Pd Pd Pd La Pd Pd Pd La Pd Pd Pd La Pd Pd Pd", "substrate_atoms": 72, "positions_from_the_learned_potential_A": [[-7.44, -7.44, 7.24], [-9.92, -9.92, 7.16], [-9.92, -9.92, 10.64], [-7.44, -7.44, 10.66], [-7.45, -7.45, 14.16], [-9.93, -9.93, 14.16], [-9.93, -9.93, 17.67], [-7.45, -7.45, 17.67], [-7.45, -7.46, 21.17], [-9.96, -9.93, 21.21], [-9.89, -9.96, 24.7], [-7.48, -7.45, 24.71], [-7.44, -2.48, 7.24], [-9.92, -4.96, 7.16], [-9.92, -4.96, 10.64], [-7.44, -2.48, 10.66], [-7.45, -2.48, 14.16], [-9.93, -4.96, 14.16], [-9.93, -4.96, 17.67], [-7.45, -2.48, 17.67], [-7.45, -2.48, 21.23], [-9.92, -4.97, 21.19], [-9.98, -4.98, 24.67], [-7.47, -2.41, 24.96], [-12.4, -7.44, 7.24], [-4.96, -9.92, 7.16], [-4.96, -9.92, 10.64], [-12.41, -7.44, 10.66], [-12.41, -7.45, 14.16], [-4.96, -9.93, 14.16], [-4.96, -9.93, 17.67], [-2.48, -7.45, 17.67], [-2.49, -7.44, 21.18], [-4.95, -9.93, 21.19], [-5.02, -9.93, 24.68], [-2.51, -7.45, 24.76], [-2.48, -2.48, 7.24], [-4.96, -4.96, 7.16], [-4.96, -4.96, 10.64], [-2.48, -2.48, 10.66], [-2.48, -2.48, 14.16], [-4.96, -4.96, 14.16], [-4.96, -4.96, 17.67], [-2.48, -2.48, 17.67], [-2.49, -2.49, 21.06], [-4.99, -4.97, 21.2], [-4.94, -4.95, 24.69], [-2.49, -2.56, 24.39], [-7.44, -12.41, 7.24], [-9.92, -14.89, 7.16], [-9.92, -14.89, 10.64], [-7.44, -12.4, 10.66], [-7.45, -12.41, 14.16], [-9.93, -14.89, 14.16], [-4.96, -0.0, 17.67], [-7.45, -12.41, 17.67], [-7.45, -12.41, 21.06], [-4.98, -0.0, 21.21], [-4.78, -0.01, 24.72], [-7.45, -12.35, 24.39], [-12.4, -12.41, 7.24], [-14.89, -14.89, 7.16], [-14.89, -14.89, 10.64], [-12.41, -12.4, 10.66], [-12.41, -12.41, 14.16], [-4.96, -14.89, 14.16], [0.0, 0.0, 17.67], [-12.41, -12.41, 17.67], [-12.42, -12.43, 21.23], [-9.92, -0.01, 21.19], [-0.19, -0.01, 24.68], [-12.43, -12.51, 24.97], [-0.75, -0.05, 37.64], [-8.2, -4.5, 37.35], [-10.67, -3.03, 37.36], [-8.2, -1.56, 37.35], [-7.38, -0.06, 35.0], [-9.88, -1.51, 35.03], [-7.36, -3.04, 35.03], [-4.92, -13.49, 35.03], [-9.04, -3.04, 32.58], [-6.56, -13.46, 32.58], [-9.04, -0.06, 32.58], [-1.59, -1.55, 32.58], [-0.78, -0.06, 30.16], [-8.19, -4.52, 30.14], [-10.71, -3.03, 30.17], [-8.19, -1.53, 30.13], [-7.43, -0.05, 27.59], [-9.88, -1.57, 27.79], [-2.46, -0.05, 27.77], [-4.92, -13.43, 27.79], [-5.72, -3.03, 37.64], [-3.24, -7.48, 37.35], [-5.7, -6.01, 37.36], [-3.23, -4.54, 37.35], [-2.41, -3.04, 35.0], [-4.92, -4.49, 35.03], [-2.39, -6.01, 35.03], [-4.92, -1.58, 35.03], [-4.07, -6.02, 32.58], [-6.56, -1.55, 32.58], [-4.07, -3.04, 32.58], [-6.56, -4.53, 32.58], [-5.74, -3.03, 30.16], [-3.25, -7.53, 30.15], [-5.75, -6.02, 30.18], [-3.23, -4.51, 30.13], [-2.45, -2.99, 27.57], [-4.91, -4.59, 27.84], [-7.48, -3.07, 27.67], [-4.92, -1.5, 27.8], [-5.72, -8.99, 37.64], [-13.17, -13.44, 37.35], [-5.7, -11.97, 37.36], [-13.16, -10.5, 37.35], [-12.34, -8.99, 35.0], [-4.92, -10.45, 35.03], [-12.32, -11.97, 35.03], [-4.92, -7.54, 35.03], [-4.07, -11.97, 32.58], [-6.56, -7.5, 32.58], [-4.07, -8.99, 32.58], [-6.56, -10.48, 32.58], [-5.75, -8.99, 30.15], [-13.16, -13.48, 30.13], [-5.75, -11.98, 30.17], [-13.16, -10.48, 30.15], [-12.38, -8.96, 27.68], [-4.94, -10.51, 27.84], [-7.43, -9.01, 27.64], [-4.9, -7.47, 27.78], [-10.68, -6.01, 37.64], [-8.2, -10.46, 37.35], [-10.67, -8.99, 37.36], [-8.2, -7.52, 37.35], [-7.38, -6.01, 35.0], [-9.88, -7.47, 35.03], [-7.36, -8.99, 35.03], [-9.88, -4.56, 35.03], [-9.04, -8.99, 32.58], [-1.59, -4.53, 32.58], [-9.04, -6.01, 32.58], [-11.52, -7.51, 32.58], [-10.72, -6.02, 30.15], [-8.2, -10.5, 30.14], [-10.72, -8.98, 30.18], [-8.21, -7.47, 30.15], [-7.41, -6.03, 27.67], [-9.87, -7.54, 27.78], [-2.47, -5.99, 27.61], [-9.91, -4.5, 27.84], [-10.68, -11.97, 37.64], [-3.24, -1.52, 37.35], [-5.7, -0.06, 37.36], [-8.2, -13.48, 37.35], [-7.38, -11.97, 35.0], [-9.88, -13.42, 35.03], [-2.39, -0.06, 35.03], [-9.88, -10.51, 35.03], [-4.07, -0.06, 32.58], [-11.52, -10.48, 32.58], [-9.04, -11.97, 32.58], [-11.52, -13.46, 32.58], [-10.7, -11.98, 30.16], [-3.25, -1.59, 30.16], [-5.76, -0.06, 30.16], [-8.21, -13.42, 30.16], [-7.41, -11.99, 27.58], [-9.88, -13.51, 27.8], [-12.44, -11.93, 27.68], [-9.88, -10.41, 27.84]], "relaxed_positions_A": [[-7.44, -7.44, 7.24], [-9.92, -9.92, 7.16], [-9.92, -9.92, 10.64], [-7.44, -7.44, 10.66], [-7.45, -7.45, 14.16], [-9.93, -9.93, 14.16], [-9.93, -9.93, 17.67], [-7.45, -7.45, 17.67], [-7.46, -7.46, 21.18], [-9.96, -9.93, 21.2], [-9.9, -9.96, 24.75], [-7.48, -7.44, 24.69], [-7.44, -2.48, 7.24], [-9.92, -4.96, 7.16], [-9.92, -4.96, 10.64], [-7.44, -2.48, 10.66], [-7.45, -2.48, 14.16], [-9.93, -4.96, 14.16], [-9.93, -4.96, 17.67], [-7.45, -2.48, 17.67], [-7.46, -2.47, 21.26], [-9.93, -4.97, 21.17], [-9.99, -4.99, 24.71], [-7.48, -2.4, 24.94], [-12.4, -7.44, 7.24], [-4.96, -9.92, 7.16], [-4.96, -9.92, 10.64], [-12.41, -7.44, 10.66], [-12.41, -7.45, 14.16], [-4.96, -9.93, 14.16], [-4.96, -9.93, 17.67], [-2.48, -7.45, 17.67], [-2.49, -7.44, 21.2], [-4.96, -9.93, 21.17], [-5.04, -9.91, 24.71], [-2.52, -7.45, 24.76], [-2.48, -2.48, 7.24], [-4.96, -4.96, 7.16], [-4.96, -4.96, 10.64], [-2.48, -2.48, 10.66], [-2.48, -2.48, 14.16], [-4.96, -4.96, 14.16], [-4.96, -4.96, 17.67], [-2.48, -2.48, 17.67], [-2.49, -2.49, 21.07], [-4.99, -4.97, 21.19], [-4.96, -4.93, 24.74], [-2.5, -2.56, 24.39], [-7.44, -12.41, 7.24], [-9.92, -14.89, 7.16], [-9.92, -14.89, 10.64], [-7.44, -12.4, 10.66], [-7.45, -12.41, 14.16], [-9.93, -14.89, 14.16], [-4.96, 0.0, 17.67], [-7.45, -12.41, 17.67], [-7.46, -12.41, 21.07], [-4.98, -0.0, 21.21], [-4.78, -0.01, 24.78], [-7.46, -12.36, 24.39], [-12.4, -12.41, 7.24], [-14.89, -14.89, 7.16], [-14.89, -14.89, 10.64], [-12.41, -12.4, 10.66], [-12.41, -12.41, 14.16], [-4.96, -14.89, 14.16], [0.0, 0.0, 17.67], [-12.41, -12.41, 17.67], [-12.42, -12.43, 21.27], [-9.93, -0.0, 21.17], [-0.18, -0.01, 24.71], [-12.45, -12.51, 24.94], [-0.76, -0.05, 37.66], [-8.21, -4.5, 37.37], [-10.67, -3.03, 37.38], [-8.2, -1.56, 37.37], [-7.38, -0.05, 35.02], [-9.88, -1.51, 35.05], [-7.36, -3.03, 35.05], [-4.92, -13.49, 35.05], [-9.04, -3.03, 32.6], [-6.56, -13.46, 32.6], [-9.04, -0.05, 32.6], [-1.6, -1.54, 32.6], [-0.77, -0.06, 30.18], [-8.19, -4.51, 30.14], [-10.72, -3.03, 30.18], [-8.2, -1.55, 30.13], [-7.43, -0.05, 27.63], [-9.86, -1.58, 27.79], [-2.45, -0.05, 27.76], [-4.9, -13.43, 27.79], [-5.72, -3.02, 37.66], [-3.24, -7.48, 37.37], [-5.7, -6.01, 37.38], [-3.24, -4.54, 37.37], [-2.42, -3.03, 35.02], [-4.92, -4.48, 35.05], [-2.4, -6.01, 35.05], [-4.92, -1.57, 35.05], [-4.08, -6.01, 32.6], [-6.56, -1.54, 32.6], [-4.08, -3.03, 32.6], [-6.56, -4.52, 32.6], [-5.74, -3.03, 30.18], [-3.26, -7.5, 30.15], [-5.75, -6.02, 30.18], [-3.23, -4.52, 30.13], [-2.42, -2.99, 27.57], [-4.9, -4.58, 27.84], [-7.45, -3.08, 27.63], [-4.92, -1.51, 27.81], [-5.72, -8.98, 37.66], [-13.17, -13.43, 37.37], [-5.7, -11.96, 37.38], [-13.17, -10.49, 37.37], [-12.35, -8.99, 35.02], [-4.92, -10.44, 35.05], [-12.32, -11.97, 35.05], [-4.92, -7.53, 35.05], [-4.08, -11.97, 32.6], [-6.56, -7.5, 32.6], [-4.08, -8.99, 32.6], [-6.56, -10.48, 32.6], [-5.75, -8.99, 30.17], [-13.16, -13.46, 30.14], [-5.76, -11.98, 30.18], [-13.16, -10.49, 30.15], [-12.37, -8.96, 27.7], [-4.91, -10.53, 27.83], [-7.41, -9.03, 27.64], [-4.89, -7.47, 27.77], [-10.68, -6.0, 37.66], [-8.21, -10.46, 37.37], [-10.67, -8.99, 37.38], [-8.2, -7.51, 37.37], [-7.38, -6.01, 35.02], [-9.88, -7.46, 35.05], [-7.36, -8.99, 35.05], [-9.89, -4.55, 35.05], [-9.04, -8.99, 32.6], [-1.59, -4.52, 32.6], [-9.04, -6.01, 32.6], [-11.52, -7.5, 32.6], [-10.71, -6.01, 30.16], [-8.2, -10.49, 30.15], [-10.72, -8.98, 30.18], [-8.22, -7.5, 30.15], [-7.4, -6.05, 27.68], [-9.85, -7.54, 27.78], [-2.45, -5.98, 27.6], [-9.88, -4.47, 27.83], [-10.68, -11.96, 37.66], [-3.24, -1.52, 37.37], [-5.7, -0.05, 37.38], [-8.2, -13.47, 37.37], [-7.38, -11.97, 35.02], [-9.88, -13.42, 35.05], [-2.4, -0.05, 35.05], [-9.89, -10.51, 35.05], [-4.08, -0.05, 32.6], [-11.52, -10.48, 32.6], [-9.04, -11.97, 32.6], [-11.52, -13.46, 32.6], [-10.7, -11.97, 30.19], [-3.25, -1.56, 30.16], [-5.75, -0.06, 30.16], [-8.22, -13.44, 30.16], [-7.38, -12.0, 27.57], [-9.88, -13.5, 27.81], [-12.42, -11.93, 27.65], [-9.86, -10.43, 27.85]], "largest_force_eV_per_A": 0.053}, "run_times": ["structure search with the learned potential PET-MAD and D3 (172 atoms): 169 s on 16 vCPUs (Intel Xeon).", "r²SCAN+rVV10 potentials and edges of a bulk crystal in our DFT code (2 atoms): 9 s on 16 vCPUs (AMD EPYC).", "HSE06 band edges of a bulk crystal in our DFT code (2 atoms): 9 s on 16 vCPUs (AMD EPYC).", "r²SCAN+rVV10 relaxation of a slab in our DFT code, 3 runs (72 to 172 atoms): 35 to 1,116 s each on 16 vCPUs (AMD EPYC, Intel Xeon).", "r²SCAN+rVV10 single point of a slab in our DFT code, 3 runs (72 to 172 atoms): 66 to 851 s each on 16 vCPUs (AMD EPYC, Intel Xeon)."]}